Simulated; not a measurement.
{"series": "Adsorption of SiH3(NEt2) on Ru(0001)", "what_changes": "how the surface is ended", "about": "These values are gathered from the members' own records, and the series may have further members that aren't given here. A pair of members is compared in the methods that have both. The methods disagree on it if two put it in opposite orders, each by more than any stated margin, and it's otherwise too close to tell if one is within that margin. Signs are counted likewise. A percentage is null where the mean size is within the margin. Agreement between methods doesn't show that they're right.", "quantities": [{"quantity": "adsorption energy, in eV", "methods_and_checks": ["Plane-wave PAW DFT, with one adsorbate in a periodic slab's cell. A learned potential proposed the poses, r²SCAN+rVV10 relaxed the best, and the other functionals took its lowest structure, which they relaxed again on metals and left as it was elsewhere, so another form may be lower in them. Each value is for the lowest structure found in which the adsorbate stays whole, counted from the clean slab and the free adsorbate, and is negative for binding. A member that reacted in every start, or in effect in its lowest structure, is missing. Reactions weren't searched for and no barrier was calculated, so a member with no remark on a lower product may be only metastable too. Members can also differ in their cell, as each one's coverage shows, and unlike surfaces in their slab's thickness and in how fully they're ended."], "members": [{"member": "Ru(0001), with a full layer of H in fcc hollows", "note": "1.0 per nm²; Si bonded to the surface's Ru at 2.38 Å; its class is unchecked against measurements", "r²SCAN+rVV10": -0.76, "rev-vdW-DF2": -0.49, "vdW-DF2": 0.63}, {"member": "Ru(0001), with a quarter layer of O in hcp hollows (2×2)", "note": "1.0 per nm²; H bonded to the surface's Ru at 1.71 Å; the search also met a lower product of a reaction, at -3.45 eV in r²SCAN+rVV10; its class is unchecked against measurements", "r²SCAN+rVV10": -1.51, "rev-vdW-DF2": -1.32, "vdW-DF2": -1.02}], "agreement": {"margin": 0.05, "all methods": {"on_each_member's_sign": {"agree": 1, "disagree": 1}, "on_each_pair's_order": {"agree": 1, "disagree": 0}}, "rev-vdW-DF2 against r²SCAN+rVV10": {"on_each_member's_sign": {"agree": 2, "disagree": 0}, "on_each_pair's_order": {"agree": 1, "disagree": 0}, "mean_difference": 0.23, "mean_absolute_difference_as_percent_of_the_mean_size": 20.3, "mean_absolute_difference_in_changes_between_members_as_percent_of_their_mean_size": 10.7}, "vdW-DF2 against r²SCAN+rVV10": {"on_each_member's_sign": {"agree": 1, "disagree": 1}, "on_each_pair's_order": {"agree": 1, "disagree": 0}, "mean_difference": 0.94, "mean_absolute_difference_as_percent_of_the_mean_size": 82.8, "mean_absolute_difference_in_changes_between_members_as_percent_of_their_mean_size": 120.0}}}]}